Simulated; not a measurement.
{"material": "F-43m CdS(110) on R-3 ZnTiO₃(10-14)", "family": "junctions of semiconductors and insulators", "design": {"substrate": "ZnTiO3", "film": "CdS F-43m", "fit": 1}, "method": "One abrupt interface between two stoichiometric slabs in vacuum, at 0 K, with the film strained to the substrate. Indices are on the axes of each space group's standard setting. Each crystal was relaxed beforehand in r²SCAN+rVV10 in VASP. The learned potential PET-MAD ranked its faces and endings, and with D3 chose the arrangement, and but for magnetic metals and some other magnets set the film's thinning and inner displacements and each slab's far face, which DFT holds as they are. r²SCAN+rVV10 in our DFT code (PAW, 480 eV, dipole correction) relaxed up to 6 Å on each side of the interface, and the same atoms of each slab alone, for up to three pairs of endings. The values are those of the pair with the highest work of separation less the cost of its two cuts, which is the potential's less what the bare slabs gain in DFT. Band edges are those of the unstrained bulk crystals in HSE06, plus any spin–orbit shift from r²SCAN in VASP, lined up by the atoms' potentials in each slab's middle, and followed to the interface along any field there.", "check_against_measurements": {"summary": "The valence offsets were compared with published measurements on 103 pairs, whatever face was measured, and the conduction offsets on 40, many of them derived from measured gaps. They were 0.91 and 0.93 eV off (root mean square). Half of the valence offsets were within 0.38 eV, but 19 missed by over 1 eV, and the worst by 3.9 eV. Sorted afterwards, those with a face that is said to be made neutral by a partly filled plane, or with a warning of a field, did no better than predicting no change, and those with a gap of over 6 eV were about 1.2 eV off. The work and the dipole are unchecked. About a fifth of the library was added after this comparison: most of its magnets, ordered alloys and semimetals, every crystal of over 24 atoms, and those with Pr, Nd or a noble gas.", "properties": {"valence offset": {"bar": "missed, with a mean error in a change of 0.92 eV, against a bar of 0.35 and 1.76 for predicting no change", "least_change_taken_as_resolved": "0.95 eV"}, "conduction offset": {"bar": "missed, with a mean error in a change of 0.70 eV, against a bar of 0.35 and 1.42 for predicting no change", "least_change_taken_as_resolved": "0.95 eV"}}}, "known_limit": "Our DFT code often warns that a k-mesh, which is shifted off Γ, lacks the crystal's symmetry. For 107 bulk crystals with that warning, the HSE06 gaps were within 0.1 eV of VASP's. Its effect on the slabs is untested.", "warnings": ["Nothing tests how far the two crystals would react in time, or whether this interface could be grown. Other faces, endings or oxygen contents can give very different values."], "caution": "Some of these results are doubtful; see the notes after them.", "substrate": {"formula": "ZnTiO3", "space_group": "R-3", "lattice_lengths_A": [5.069, 5.069, 13.822], "face": "(10-14)", "cells_in_the_ending": 1, "outer_planes_before_relaxing": "O, O₂ at 0.7 Å, ZnTi at 1.1 Å, ZnTi at 1.5 Å (the cut goes through a plane of O₂, and leaves it partly filled, with O)", "on_the_relaxed_bare_face": "each element's outermost atom lies at a depth of 0.0 Å for O, 1.0 Å for Ti and 1.1 Å for Zn", "hse06_gap_eV": 4.76, "r2scan_rvv10_gap_without_spin_orbit_coupling_eV": 3.45, "spin_orbit_coupling_included": true, "bare_ionisation_energy_eV": 8.35, "bare_electron_affinity_eV": 3.59}, "film": {"formula": "CdS", "space_group": "F-43m", "lattice_lengths_A": [5.862, 5.862, 5.862], "face": "(110)", "cells_in_the_ending": 1, "outer_planes_before_relaxing": "CdS, CdS at 2.1 Å", "on_the_relaxed_bare_face": "each element's outermost atom lies at a depth of 0.0 Å for S and 0.6 Å for Cd", "note": "The lattice lengths are the unstrained crystal's, and the bare levels the strained film's.", "hse06_gap_eV": 2.11, "r2scan_rvv10_gap_without_spin_orbit_coupling_eV": 1.5, "spin_orbit_coupling_included": true, "bare_ionisation_energy_eV": 6.7, "bare_electron_affinity_eV": 4.59}, "fit": "3 cells of CdS(110) on 2 of ZnTiO₃(10-14), with [1-1-2] along [20-2-1], in 75.5 Å² and 206 atoms; the film is strained by +3.8% and −0.1% in the plane and −1.9% along its normal", "values": {"valence_offset_eV": 1.39, "conduction_offset_eV": -1.26, "work_of_separation_J_per_m2": 0.71, "shortest_distance_across_A": 2.21, "interface_dipole_eV": -0.26, "alignment": "straddling (type I), with the lower conduction edge in CdS and the higher valence edge in CdS"}, "standard_errors": {}, "definitions": {"valence_offset_eV": "The film's valence edge less the substrate's.", "conduction_offset_eV": "The film's conduction edge less the substrate's.", "work_of_separation_J_per_m2": "The energy to part the interface into two relaxed slabs, with the film still strained.", "shortest_distance_across_A": "The shortest distance between an atom of the substrate and one of the film.", "interface_dipole_eV": "How far joining raises the film's levels against the substrate's, from where a common vacuum level puts them."}, "search": ["the learned potential PET-MAD, with D3's dispersion, relaxed 32 placings, and has a work of separation of 0.70 J/m² for this one", "ZnTiO₃ ends, before relaxing and in one cell of its face, in O, O₂ at 0.7 Å, ZnTi at 1.1 Å, ZnTi at 1.5 Å (the cut goes through a plane of O₂, and leaves it partly filled, with O)", "CdS ends, before relaxing and in one cell of its face, in CdS, CdS at 2.1 Å"], "other_endings": [], "bonding": "shortest distance across 2.21 Å (Cd–O, the film's atom first); contacts within 1.17 times their covalent radii and 0.7 Å of both atoms' shortest: Cd–O 4.0 per nm² at 2.21–2.34 Å, S–Zn 2.6 per nm² at 2.47–2.59 Å, S–Ti 1.3 per nm² at 2.62 Å", "structure": {"cell_A": [[0.0, 7.449, 0.0], [-10.139, 0.0, 0.0], [0.0, 0.0, 53.76]], "symbols": "O O O Ti Zn Zn Ti O O O O O O Ti Zn Zn Ti O O O O O O Ti Zn Zn Ti O O O O O O Ti Zn Zn Ti O O O O O O Ti Zn Zn Ti O O O O O O Ti Zn Zn Ti O O O O O O Ti Zn Zn Ti O O O O O O Ti Zn Zn Ti O O O O O O Ti Zn Zn Ti O O O O O O Ti Zn Zn Ti O O O O O O Ti Zn Zn Ti O O O O O O Ti Zn Zn Ti O O O O O O Ti Zn Zn Ti O O O O O O Ti Zn Zn Ti O O O Cd S Cd S Cd S Cd S Cd S Cd S Cd S Cd S Cd S Cd S Cd S Cd S Cd S Cd S Cd S Cd S Cd S Cd S Cd S Cd S Cd S Cd S Cd S Cd S Cd S Cd S Cd S Cd S Cd S Cd S Cd S Cd S Cd S", "substrate_atoms": 140, "positions_from_the_learned_potential_A": [[-1.58, 0.07, 6.64], [-0.71, 4.83, 7.32], [-4.32, 1.16, 7.32], [-5.32, 6.61, 7.59], [-5.19, 2.86, 7.79], [-2.48, 4.57, 8.18], [-2.69, 0.66, 7.93], [-3.49, 6.26, 8.14], [-1.97, 2.45, 8.33], [-1.08, 7.14, 9.13], [-4.1, 3.59, 9.29], [-3.29, 0.89, 10.0], [-1.72, 4.52, 10.11], [-2.57, 2.58, 10.3], [-2.56, 6.35, 10.42], [-5.11, 0.45, 10.68], [-5.09, 4.13, 10.8], [-0.88, 2.24, 11.02], [-4.37, 5.84, 11.09], [-3.54, 3.18, 11.81], [-1.55, 7.0, 12.01], [-0.7, 4.36, 12.72], [-4.22, 0.5, 12.76], [-5.07, 6.08, 13.03], [-5.07, 2.29, 13.11], [-2.53, 3.91, 13.42], [-2.53, 0.12, 13.5], [-3.39, 5.7, 13.78], [-1.83, 1.84, 13.81], [-0.98, 6.65, 14.53], [-4.09, 3.0, 14.72], [-3.23, 0.36, 15.44], [-1.68, 3.95, 15.47], [-2.53, 2.08, 15.75], [-2.53, 5.74, 15.82], [-5.07, 7.36, 16.14], [-5.07, 3.57, 16.21], [-0.85, 1.7, 16.49], [-4.37, 5.29, 16.52], [-3.52, 2.65, 17.24], [-1.55, 6.45, 17.44], [-0.7, 3.81, 18.15], [-4.22, 7.4, 18.19], [-5.07, 5.53, 18.47], [-5.07, 1.74, 18.54], [-2.53, 3.36, 18.85], [-2.53, 7.02, 18.93], [-3.39, 5.15, 19.21], [-1.83, 1.29, 19.24], [-1.0, 6.08, 19.93], [-4.09, 2.44, 20.19], [-3.25, 7.28, 20.87], [-1.67, 3.39, 20.9], [-2.56, 1.52, 21.21], [-2.58, 5.16, 21.2], [-5.07, 6.82, 21.61], [-5.05, 3.01, 21.7], [-0.84, 1.11, 21.85], [-4.38, 4.74, 21.94], [-3.45, 2.11, 22.75], [-1.5, 5.91, 22.73], [-0.63, 3.2, 23.56], [-4.16, 6.88, 23.69], [-5.01, 5.02, 23.92], [-4.97, 1.19, 24.15], [-2.38, 2.91, 24.42], [-2.36, 6.38, 24.23], [-3.33, 4.65, 24.59], [-1.81, 0.72, 24.72], [-0.94, 5.61, 25.2], [-6.65, 0.07, 6.64], [-5.78, 4.83, 7.32], [-9.39, 1.16, 7.32], [-0.25, 6.61, 7.59], [-0.13, 2.86, 7.79], [-7.55, 4.57, 8.18], [-7.76, 0.66, 7.93], [-8.56, 6.26, 8.14], [-7.04, 2.45, 8.33], [-6.15, 7.14, 9.13], [-9.17, 3.59, 9.29], [-8.35, 0.89, 10.0], [-6.78, 4.52, 10.11], [-7.64, 2.58, 10.3], [-7.63, 6.35, 10.42], [-0.04, 0.45, 10.68], [-0.02, 4.13, 10.8], [-5.95, 2.24, 11.02], [-9.44, 5.84, 11.09], [-8.61, 3.18, 11.81], [-6.62, 7.0, 12.01], [-5.77, 4.36, 12.72], [-9.29, 0.5, 12.76], [-10.14, 6.08, 13.03], [-10.14, 2.29, 13.11], [-7.6, 3.91, 13.42], [-7.6, 0.12, 13.5], [-8.46, 5.7, 13.78], [-6.9, 1.84, 13.81], [-6.05, 6.65, 14.53], [-9.16, 3.0, 14.72], [-8.3, 0.36, 15.44], [-6.75, 3.95, 15.47], [-7.6, 2.08, 15.75], [-7.6, 5.74, 15.82], [-10.14, 7.36, 16.14], [-10.14, 3.57, 16.21], [-5.92, 1.7, 16.49], [-9.44, 5.29, 16.52], [-8.59, 2.65, 17.24], [-6.62, 6.45, 17.44], [-5.77, 3.81, 18.15], [-9.29, 7.4, 18.19], [-10.14, 5.53, 18.47], [-10.14, 1.74, 18.54], [-7.6, 3.36, 18.85], [-7.6, 7.02, 18.93], [-8.46, 5.15, 19.21], [-6.9, 1.29, 19.24], [-6.04, 6.11, 19.95], [-9.14, 2.46, 20.13], [-8.3, 7.25, 20.86], [-6.74, 3.4, 20.97], [-7.58, 1.51, 21.16], [-7.55, 5.21, 21.28], [-10.12, 6.76, 21.48], [-10.13, 3.03, 21.61], [-5.92, 1.15, 21.9], [-9.39, 4.72, 21.94], [-8.63, 2.03, 22.65], [-6.6, 5.92, 22.88], [-5.65, 3.21, 23.67], [-9.2, 6.81, 23.7], [-10.02, 4.94, 23.9], [-0.11, 1.06, 23.75], [-7.5, 2.75, 24.09], [-7.48, 6.61, 24.43], [-8.48, 4.31, 24.71], [-6.95, 0.86, 24.57], [-6.02, 5.57, 25.31], [-5.79, 6.61, 46.49], [-4.77, 1.31, 47.12], [-5.58, 2.53, 45.09], [-8.12, 2.47, 44.94], [-5.58, 6.26, 42.9], [-4.75, 1.23, 42.99], [-5.56, 2.49, 40.93], [-8.11, 2.44, 40.93], [-5.56, 6.22, 38.9], [-4.73, 1.2, 38.89], [-5.56, 2.49, 36.86], [-8.11, 2.44, 36.86], [-5.56, 6.22, 34.83], [-4.73, 1.2, 34.83], [-5.56, 2.49, 32.8], [-8.11, 2.44, 32.8], [-5.56, 6.28, 30.83], [-4.8, 1.26, 30.67], [-5.57, 2.58, 28.56], [-8.11, 2.64, 28.68], [-5.74, 6.59, 27.25], [-4.59, 1.28, 26.6], [-2.41, 1.64, 46.49], [-1.39, 3.8, 47.12], [-2.2, 5.01, 45.09], [-4.74, 4.95, 44.94], [-2.2, 1.29, 42.9], [-1.37, 3.71, 42.99], [-2.18, 4.98, 40.93], [-4.73, 4.92, 40.93], [-2.18, 1.25, 38.9], [-1.35, 3.68, 38.89], [-2.18, 4.98, 36.86], [-4.73, 4.92, 36.86], [-2.18, 1.25, 34.83], [-1.35, 3.68, 34.83], [-2.18, 4.98, 32.8], [-4.73, 4.92, 32.8], [-2.26, 1.22, 30.79], [-1.33, 3.6, 30.81], [-2.19, 4.67, 28.65], [-4.71, 4.95, 28.81], [-2.09, 0.87, 26.99], [-1.36, 3.23, 26.78], [-9.17, 4.13, 46.49], [-8.15, 6.28, 47.12], [-8.96, 0.05, 45.09], [-1.36, 7.43, 44.94], [-8.96, 3.77, 42.9], [-8.13, 6.2, 42.99], [-8.94, 0.01, 40.93], [-1.35, 7.41, 40.93], [-8.94, 3.74, 38.9], [-8.11, 6.17, 38.89], [-8.94, 0.01, 36.86], [-1.35, 7.41, 36.86], [-8.94, 3.74, 34.83], [-8.11, 6.17, 34.83], [-8.94, 0.01, 32.8], [-1.35, 7.41, 32.8], [-8.92, 3.82, 30.8], [-8.1, 6.24, 30.77], [-9.06, 0.32, 28.92], [-1.37, 7.1, 28.97], [-9.16, 4.2, 26.94], [-8.27, 6.54, 26.92]], "relaxed_positions_A": [[-1.58, 0.07, 6.64], [-0.71, 4.83, 7.32], [-4.32, 1.16, 7.32], [-5.32, 6.61, 7.59], [-5.19, 2.86, 7.79], [-2.48, 4.57, 8.18], [-2.69, 0.66, 7.93], [-3.49, 6.26, 8.14], [-1.97, 2.45, 8.33], [-1.08, 7.14, 9.13], [-4.1, 3.59, 9.29], [-3.29, 0.89, 10.0], [-1.72, 4.52, 10.11], [-2.57, 2.58, 10.3], [-2.56, 6.35, 10.42], [-5.11, 0.45, 10.68], [-5.09, 4.13, 10.8], [-0.88, 2.24, 11.02], [-4.37, 5.84, 11.09], [-3.54, 3.18, 11.81], [-1.55, 7.0, 12.01], [-0.7, 4.36, 12.72], [-4.22, 0.5, 12.76], [-5.07, 6.08, 13.03], [-5.07, 2.29, 13.11], [-2.53, 3.91, 13.42], [-2.53, 0.12, 13.5], [-3.39, 5.7, 13.78], [-1.83, 1.84, 13.81], [-0.98, 6.65, 14.53], [-4.09, 3.0, 14.72], [-3.23, 0.36, 15.44], [-1.68, 3.95, 15.47], [-2.53, 2.08, 15.75], [-2.53, 5.74, 15.82], [-5.07, 7.36, 16.14], [-5.07, 3.57, 16.21], [-0.85, 1.7, 16.49], [-4.37, 5.29, 16.52], [-3.52, 2.65, 17.24], [-1.55, 6.45, 17.44], [-0.7, 3.81, 18.15], [-4.22, 7.4, 18.19], [-5.07, 5.53, 18.47], [-5.07, 1.74, 18.54], [-2.53, 3.36, 18.85], [-2.53, 7.02, 18.93], [-3.39, 5.15, 19.21], [-1.83, 1.29, 19.24], [-1.0, 6.08, 19.93], [-4.08, 2.44, 20.19], [-3.25, 7.27, 20.87], [-1.68, 3.39, 20.9], [-2.56, 1.52, 21.21], [-2.58, 5.16, 21.21], [-5.07, 6.82, 21.61], [-5.06, 3.02, 21.7], [-0.84, 1.11, 21.85], [-4.38, 4.74, 21.95], [-3.45, 2.11, 22.75], [-1.51, 5.9, 22.74], [-0.64, 3.2, 23.56], [-4.17, 6.88, 23.69], [-5.01, 5.03, 23.93], [-4.97, 1.2, 24.15], [-2.38, 2.9, 24.43], [-2.37, 6.37, 24.24], [-3.33, 4.65, 24.6], [-1.81, 0.71, 24.72], [-0.94, 5.61, 25.21], [-6.65, 0.07, 6.64], [-5.78, 4.83, 7.32], [-9.39, 1.16, 7.32], [-0.25, 6.61, 7.59], [-0.13, 2.86, 7.79], [-7.55, 4.57, 8.18], [-7.76, 0.66, 7.93], [-8.56, 6.26, 8.14], [-7.04, 2.45, 8.33], [-6.15, 7.14, 9.13], [-9.17, 3.59, 9.29], [-8.35, 0.89, 10.0], [-6.78, 4.52, 10.11], [-7.64, 2.58, 10.3], [-7.63, 6.35, 10.42], [-0.04, 0.45, 10.68], [-0.02, 4.13, 10.8], [-5.95, 2.24, 11.02], [-9.44, 5.84, 11.09], [-8.61, 3.18, 11.81], [-6.62, 7.0, 12.01], [-5.77, 4.36, 12.72], [-9.29, 0.5, 12.76], [-10.14, 6.08, 13.03], [-10.14, 2.29, 13.11], [-7.6, 3.91, 13.42], [-7.6, 0.12, 13.5], [-8.46, 5.7, 13.78], [-6.9, 1.84, 13.81], [-6.05, 6.65, 14.53], [-9.16, 3.0, 14.72], [-8.3, 0.36, 15.44], [-6.75, 3.95, 15.47], [-7.6, 2.08, 15.75], [-7.6, 5.74, 15.82], [-10.14, 7.36, 16.14], [-10.14, 3.57, 16.21], [-5.92, 1.7, 16.49], [-9.44, 5.29, 16.52], [-8.59, 2.65, 17.24], [-6.62, 6.45, 17.44], [-5.77, 3.81, 18.15], [-9.29, 7.4, 18.19], [-10.14, 5.53, 18.47], [-10.14, 1.74, 18.54], [-7.6, 3.36, 18.85], [-7.6, 7.02, 18.93], [-8.46, 5.15, 19.21], [-6.9, 1.29, 19.24], [-6.04, 6.11, 19.95], [-9.14, 2.46, 20.14], [-8.29, 7.25, 20.86], [-6.74, 3.4, 20.96], [-7.58, 1.51, 21.17], [-7.56, 5.2, 21.27], [-10.11, 6.76, 21.49], [-10.13, 3.03, 21.61], [-5.92, 1.16, 21.9], [-9.4, 4.73, 21.95], [-8.62, 2.03, 22.65], [-6.61, 5.92, 22.88], [-5.65, 3.22, 23.66], [-9.21, 6.81, 23.69], [-10.02, 4.95, 23.91], [-0.11, 1.08, 23.76], [-7.5, 2.75, 24.1], [-7.48, 6.61, 24.42], [-8.49, 4.31, 24.72], [-6.95, 0.86, 24.56], [-6.04, 5.57, 25.3], [-5.79, 6.61, 46.51], [-4.78, 1.31, 47.14], [-5.59, 2.53, 45.1], [-8.13, 2.46, 44.95], [-5.59, 6.25, 42.91], [-4.76, 1.23, 43.0], [-5.57, 2.49, 40.94], [-8.11, 2.44, 40.94], [-5.57, 6.22, 38.91], [-4.73, 1.2, 38.91], [-5.57, 2.49, 36.88], [-8.11, 2.44, 36.88], [-5.57, 6.22, 34.84], [-4.73, 1.2, 34.84], [-5.57, 2.49, 32.81], [-8.11, 2.44, 32.81], [-5.55, 6.27, 30.83], [-4.8, 1.26, 30.68], [-5.56, 2.57, 28.56], [-8.1, 2.64, 28.69], [-5.76, 6.59, 27.25], [-4.57, 1.26, 26.59], [-2.42, 1.64, 46.51], [-1.4, 3.79, 47.14], [-2.21, 5.01, 45.1], [-4.75, 4.95, 44.95], [-2.21, 1.29, 42.91], [-1.38, 3.71, 43.0], [-2.19, 4.98, 40.94], [-4.73, 4.92, 40.94], [-2.19, 1.25, 38.91], [-1.35, 3.68, 38.91], [-2.19, 4.98, 36.88], [-4.73, 4.92, 36.88], [-2.19, 1.25, 34.84], [-1.35, 3.68, 34.84], [-2.19, 4.98, 32.81], [-4.73, 4.92, 32.81], [-2.27, 1.22, 30.81], [-1.34, 3.6, 30.82], [-2.19, 4.67, 28.66], [-4.71, 4.95, 28.8], [-2.06, 0.86, 26.98], [-1.35, 3.23, 26.79], [-9.17, 4.12, 46.51], [-8.16, 6.28, 47.14], [-8.97, 0.04, 45.1], [-1.37, 7.43, 44.95], [-8.97, 3.77, 42.91], [-8.14, 6.2, 43.0], [-8.95, 0.01, 40.94], [-1.35, 7.4, 40.94], [-8.95, 3.73, 38.91], [-8.11, 6.16, 38.91], [-8.95, 0.01, 36.88], [-1.35, 7.4, 36.88], [-8.95, 3.73, 34.84], [-8.11, 6.16, 34.84], [-8.95, 0.01, 32.81], [-1.35, 7.4, 32.81], [-8.92, 3.81, 30.81], [-8.09, 6.23, 30.78], [-9.06, 0.32, 28.95], [-1.37, 7.1, 28.99], [-9.16, 4.21, 26.95], [-8.29, 6.56, 26.91]], "largest_force_eV_per_A": 0.038}, "notes_on_the_results": {"warnings": ["ZnTiO₃'s bare levels, and so the dipole, are those of its partly filled plane, and may be far from a real surface's. So may the line-up, where the crystals hardly bond."]}, "run_times": ["structure search with the learned potential PET-MAD and D3 (206 atoms): 531 s on 16 vCPUs (Intel Xeon).", "r²SCAN+rVV10 potentials and edges of a bulk crystal in our DFT code, 2 runs (2 to 10 atoms): 10 to 13 s each on 16 vCPUs (AMD EPYC, Intel Xeon).", "HSE06 band edges of a bulk crystal in our DFT code, 2 runs (2 to 10 atoms): 7 to 10 s each on 16 vCPUs (AMD EPYC, Intel Xeon).", "r²SCAN+rVV10 relaxation of a slab in our DFT code, 3 runs (66 to 206 atoms): 44 to 334 s each on 16 vCPUs (AMD EPYC).", "r²SCAN+rVV10 single point of a slab in our DFT code, 3 runs (66 to 206 atoms): 55 to 367 s each on 16 vCPUs (AMD EPYC, Intel Xeon)."]}